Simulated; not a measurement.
{"material": "Cmcm InBr(010) on Pnma SrGd₂O₄(001)", "family": "junctions of semiconductors and insulators", "design": {"substrate": "SrGd2O4", "film": "InBr", "fit": 1}, "method": "One abrupt interface between two stoichiometric slabs in vacuum, at 0 K, with the film strained to the substrate. Indices are on the axes of each space group's standard setting. Each crystal was relaxed beforehand in r²SCAN+rVV10 in VASP. The learned potential PET-MAD ranked its faces and endings, and with D3 chose the arrangement, and but for magnetic metals and some other magnets set the film's thinning and inner displacements and each slab's far face, which DFT holds as they are. r²SCAN+rVV10 in our DFT code (PAW, 480 eV, dipole correction) relaxed up to 6 Å on each side of the interface, and the same atoms of each slab alone, for up to three pairs of endings. The values are those of the pair with the highest work of separation less the cost of its two cuts, which is the potential's less what the bare slabs gain in DFT. Band edges are those of the unstrained bulk crystals in HSE06, plus any spin–orbit shift from r²SCAN in VASP, lined up by the atoms' potentials in each slab's middle, and followed to the interface along any field there.", "check_against_measurements": {"summary": "The valence offsets were compared with published measurements on 103 pairs, whatever face was measured, and the conduction offsets on 40, many of them derived from measured gaps. They were 0.91 and 0.93 eV off (root mean square). Half of the valence offsets were within 0.38 eV, but 19 missed by over 1 eV, and the worst by 3.9 eV. Sorted afterwards, those with a face that is said to be made neutral by a partly filled plane, or with a warning of a field, did no better than predicting no change, and those with a gap of over 6 eV were about 1.2 eV off. The work and the dipole are unchecked. About a fifth of the library was added after this comparison: most of its magnets, ordered alloys and semimetals, every crystal of over 24 atoms, and those with Pr, Nd or a noble gas.", "properties": {"valence offset": {"bar": "missed, with a mean error in a change of 0.92 eV, against a bar of 0.35 and 1.76 for predicting no change", "least_change_taken_as_resolved": "0.95 eV"}, "conduction offset": {"bar": "missed, with a mean error in a change of 0.70 eV, against a bar of 0.35 and 1.42 for predicting no change", "least_change_taken_as_resolved": "0.95 eV"}}}, "known_limit": "Where our DFT code holds a lanthanide's 4f shell in the core, it uses pslibrary's PAW files with an added f projector. That projector was set by agreement with VASP, so a repeat in VASP isn't wholly independent. Our DFT code often warns that a k-mesh, which is shifted off Γ, lacks the crystal's symmetry. For 107 bulk crystals with that warning, the HSE06 gaps were within 0.1 eV of VASP's. Its effect on the slabs is untested.", "warnings": ["The 4f electrons of Gd are held in the core, as for a trivalent atom, by pslibrary's PAW files with an added f projector that was set by agreement with VASP.", "Only those faces of SrGd₂O₄ that have small cells were tried, so it may have one of lower energy.", "Nothing tests how far the two crystals would react in time, or whether this interface could be grown. Other faces, endings or oxygen contents can give very different values."], "substrate": {"formula": "SrGd2O4", "space_group": "Pnma", "lattice_lengths_A": [10.054, 3.45, 11.98], "face": "(001)", "cells_in_the_ending": 1, "outer_planes_before_relaxing": "O, O at 0.4 Å, Sr at 0.8 Å, Gd₂ at 1.3 Å", "on_the_relaxed_bare_face": "each element's outermost atom lies at a depth of 0.0 Å for O, 0.8 Å for Sr and 0.9 Å for Gd", "hse06_gap_eV": 5.09, "r2scan_rvv10_gap_without_spin_orbit_coupling_eV": 4.07, "spin_orbit_coupling_included": true, "bare_ionisation_energy_eV": 6.23, "bare_electron_affinity_eV": 1.14}, "film": {"formula": "InBr", "space_group": "Cmcm", "lattice_lengths_A": [4.499, 12.216, 4.54], "face": "(010)", "cells_in_the_ending": 1, "outer_planes_before_relaxing": "In, Br at 0.6 Å, Br at 3.0 Å", "on_the_relaxed_bare_face": "each element's outermost atom lies at a depth of 0.0 Å for In and 0.6 Å for Br", "note": "The lattice lengths are the unstrained crystal's, and the bare levels the strained film's.", "hse06_gap_eV": 1.31, "r2scan_rvv10_gap_without_spin_orbit_coupling_eV": 1.1, "spin_orbit_coupling_included": true, "bare_ionisation_energy_eV": 4.54, "bare_electron_affinity_eV": 3.23}, "fit": "5 cells of InBr(010) on 3 of SrGd₂O₄(001), with [201] along [100], in 104.1 Å² and 248 atoms; the film is strained by +2.2% and −0.3% in the plane and −0.6% along its normal", "values": {"valence_offset_eV": 2.06, "conduction_offset_eV": -1.72, "work_of_separation_J_per_m2": 0.62, "shortest_distance_across_A": 2.26, "interface_dipole_eV": 0.37, "alignment": "straddling (type I), with the lower conduction edge in InBr and the higher valence edge in InBr"}, "standard_errors": {}, "definitions": {"valence_offset_eV": "The film's valence edge less the substrate's.", "conduction_offset_eV": "The film's conduction edge less the substrate's.", "work_of_separation_J_per_m2": "The energy to part the interface into two relaxed slabs, with the film still strained.", "shortest_distance_across_A": "The shortest distance between an atom of the substrate and one of the film.", "interface_dipole_eV": "How far joining raises the film's levels against the substrate's, from where a common vacuum level puts them."}, "search": ["the learned potential PET-MAD, with D3's dispersion, relaxed 32 placings, and has a work of separation of 0.65 J/m² for this one", "SrGd₂O₄ ends, before relaxing and in one cell of its face, in O, O at 0.4 Å, Sr at 0.8 Å, Gd₂ at 1.3 Å", "InBr ends, before relaxing and in one cell of its face, in In, Br at 0.6 Å, Br at 3.0 Å", "the potential has no spin, and was given Y in place of Gd"], "other_endings": [], "bonding": "shortest distance across 2.26 Å (In–O, the film's atom first); contacts within 1.17 times their covalent radii and 0.7 Å of both atoms' shortest: In–O 1.9 per nm² at 2.26–2.31 Å, Br–Gd 1.9 per nm² at 3.23–3.28 Å, Br–Sr 2.9 per nm² at 3.32–3.38 Å, In–Gd 1.0 per nm² at 3.36 Å, In–Sr 1.9 per nm² at 3.40–3.68 Å", "structure": {"cell_A": [[0.0, 10.054, 0.0], [-10.351, 0.0, 0.0], [0.0, 0.0, 60.48]], "symbols": "O O Sr Gd Gd O O O O Gd Gd Sr O O O O Sr Gd Gd O O O O Gd Gd Sr O O O O Sr Gd Gd O O O O Gd Gd Sr O O O O Sr Gd Gd O O O O Gd Gd Sr O O O O Sr Gd Gd O O O O Gd Gd Sr O O O O Sr Gd Gd O O O O Gd Gd Sr O O O O Sr Gd Gd O O O O Gd Gd Sr O O O O Sr Gd Gd O O O O Gd Gd Sr O O O O Sr Gd Gd O O O O Gd Gd Sr O O O O Sr Gd Gd O O O O Gd Gd Sr O O O O Sr Gd Gd O O O O Gd Gd Sr O O O O Sr Gd Gd O O O O Gd Gd Sr O O In Br Br In In Br Br In In Br Br In In Br Br In In Br Br In In Br Br In In Br Br In In Br Br In In Br Br In In Br Br In In Br Br In In Br Br In In Br Br In In Br Br In In Br Br In In Br Br In In Br Br In In Br Br In In Br Br In In Br Br In", "substrate_atoms": 168, "positions_from_the_learned_potential_A": [[-6.04, 5.3, 6.9], [-4.31, 2.18, 7.52], [-6.04, 7.5, 7.66], [-4.31, 4.38, 7.82], [-6.04, 0.98, 8.02], [-4.31, 9.36, 8.12], [-4.31, 6.48, 9.14], [-6.04, 3.81, 9.51], [-6.04, 0.71, 10.16], [-4.31, 9.22, 10.54], [-6.04, 5.78, 10.59], [-4.31, 2.59, 10.92], [-6.04, 7.95, 11.35], [-4.31, 5.13, 11.79], [-4.31, 0.11, 12.58], [-6.04, 2.87, 13.03], [-4.31, 7.54, 13.39], [-6.04, 0.75, 13.83], [-4.31, 4.19, 13.85], [-6.04, 5.76, 14.23], [-6.04, 8.74, 14.96], [-4.31, 1.31, 15.4], [-4.31, 4.3, 16.13], [-6.04, 5.86, 16.51], [-4.31, 9.31, 16.53], [-6.04, 2.51, 16.97], [-4.31, 7.18, 17.33], [-6.04, 9.95, 17.78], [-6.04, 4.92, 18.57], [-4.31, 2.15, 19.02], [-6.04, 7.54, 19.38], [-4.31, 4.28, 19.82], [-6.04, 0.83, 19.85], [-4.31, 9.33, 20.22], [-4.31, 6.34, 20.96], [-6.04, 3.72, 21.39], [-6.04, 0.73, 22.12], [-4.31, 9.22, 22.5], [-6.04, 5.77, 22.52], [-4.31, 2.51, 22.96], [-6.04, 7.9, 23.32], [-4.31, 5.13, 23.77], [-4.32, 0.18, 24.46], [-6.05, 2.92, 24.99], [-4.33, 7.51, 25.38], [-6.04, 0.76, 25.69], [-4.32, 4.16, 25.81], [-6.04, 5.67, 26.24], [-6.04, 8.86, 26.73], [-4.33, 1.33, 27.23], [-4.26, 4.2, 28.11], [-6.03, 5.77, 28.45], [-4.32, 9.26, 28.3], [-6.02, 2.32, 28.86], [-4.34, 7.11, 28.68], [-6.0, 9.94, 29.55], [-2.59, 5.3, 6.9], [-0.86, 2.18, 7.52], [-2.59, 7.5, 7.66], [-0.86, 4.38, 7.82], [-2.59, 0.98, 8.02], [-0.86, 9.36, 8.12], [-0.86, 6.48, 9.14], [-2.59, 3.81, 9.51], [-2.59, 0.71, 10.16], [-0.86, 9.22, 10.54], [-2.59, 5.78, 10.59], [-0.86, 2.59, 10.92], [-2.59, 7.95, 11.35], [-0.86, 5.13, 11.79], [-0.86, 0.11, 12.58], [-2.59, 2.87, 13.03], [-0.86, 7.54, 13.39], [-2.59, 0.75, 13.83], [-0.86, 4.19, 13.85], [-2.59, 5.76, 14.23], [-2.59, 8.74, 14.96], [-0.86, 1.31, 15.4], [-0.86, 4.3, 16.13], [-2.59, 5.86, 16.51], [-0.86, 9.31, 16.53], [-2.59, 2.51, 16.97], [-0.86, 7.18, 17.33], [-2.59, 9.95, 17.78], [-2.59, 4.92, 18.57], [-0.86, 2.15, 19.02], [-2.59, 7.54, 19.38], [-0.86, 4.28, 19.82], [-2.59, 0.83, 19.85], [-0.86, 9.33, 20.22], [-0.86, 6.34, 20.96], [-2.59, 3.72, 21.39], [-2.59, 0.73, 22.12], [-0.86, 9.22, 22.5], [-2.59, 5.77, 22.52], [-0.86, 2.51, 22.96], [-2.59, 7.9, 23.32], [-0.86, 5.13, 23.77], [-0.86, 0.18, 24.47], [-2.58, 2.91, 25.01], [-0.85, 7.53, 25.39], [-2.6, 0.75, 25.68], [-0.85, 4.19, 25.81], [-2.58, 5.71, 26.17], [-2.59, 8.83, 26.75], [-0.88, 1.33, 27.23], [-0.85, 4.24, 28.16], [-2.6, 5.89, 28.33], [-0.91, 9.31, 28.35], [-2.56, 2.43, 28.73], [-0.87, 7.15, 28.65], [-2.65, 0.08, 29.48], [-9.49, 5.3, 6.9], [-7.76, 2.18, 7.52], [-9.49, 7.5, 7.66], [-7.76, 4.38, 7.82], [-9.49, 0.98, 8.02], [-7.76, 9.36, 8.12], [-7.76, 6.48, 9.14], [-9.49, 3.81, 9.51], [-9.49, 0.71, 10.16], [-7.76, 9.22, 10.54], [-9.49, 5.78, 10.59], [-7.76, 2.59, 10.92], [-9.49, 7.95, 11.35], [-7.76, 5.13, 11.79], [-7.76, 0.11, 12.58], [-9.49, 2.87, 13.03], [-7.76, 7.54, 13.39], [-9.49, 0.75, 13.83], [-7.76, 4.19, 13.85], [-9.49, 5.76, 14.23], [-9.49, 8.74, 14.96], [-7.76, 1.31, 15.4], [-7.76, 4.3, 16.13], [-9.49, 5.86, 16.51], [-7.76, 9.31, 16.53], [-9.49, 2.51, 16.97], [-7.76, 7.18, 17.33], [-9.49, 9.95, 17.78], [-9.49, 4.92, 18.57], [-7.76, 2.15, 19.02], [-9.49, 7.54, 19.38], [-7.76, 4.28, 19.82], [-9.49, 0.83, 19.85], [-7.76, 9.33, 20.22], [-7.76, 6.34, 20.96], [-9.49, 3.72, 21.39], [-9.49, 0.73, 22.12], [-7.76, 9.22, 22.5], [-9.49, 5.77, 22.52], [-7.76, 2.51, 22.96], [-9.49, 7.9, 23.32], [-7.76, 5.13, 23.77], [-7.77, 0.18, 24.46], [-9.49, 2.91, 25.02], [-7.76, 7.52, 25.43], [-9.49, 0.75, 25.69], [-7.76, 4.18, 25.83], [-9.48, 5.7, 26.22], [-9.51, 8.86, 26.77], [-7.75, 1.32, 27.26], [-7.77, 4.19, 28.2], [-9.49, 5.88, 28.42], [-7.77, 9.3, 28.33], [-9.52, 2.37, 28.77], [-7.72, 7.13, 28.56], [-9.5, 0.02, 29.51], [-2.13, 0.25, 53.58], [-9.37, 1.26, 53.02], [-0.05, 4.29, 50.6], [-9.38, 1.27, 50.05], [-1.09, 2.28, 47.48], [-8.33, 3.28, 46.91], [-1.08, 2.28, 44.51], [-8.33, 3.28, 43.94], [-2.12, 0.27, 41.41], [-9.36, 1.27, 40.84], [-0.05, 4.29, 38.43], [-9.37, 1.27, 37.87], [-1.16, 2.19, 35.33], [-8.27, 3.48, 34.53], [-0.93, 2.44, 31.58], [-8.11, 3.2, 31.74], [-6.27, 2.26, 53.58], [-3.16, 3.28, 53.02], [-4.19, 6.3, 50.6], [-3.16, 3.28, 50.05], [-5.23, 4.29, 47.48], [-2.12, 5.29, 46.91], [-5.22, 4.29, 44.51], [-2.12, 5.3, 43.94], [-6.26, 2.28, 41.41], [-3.15, 3.28, 40.84], [-4.19, 6.3, 38.43], [-3.16, 3.28, 37.87], [-5.19, 4.5, 34.83], [-1.93, 5.23, 34.34], [-5.4, 4.49, 31.26], [-1.95, 5.4, 31.53], [-0.06, 4.27, 53.58], [-7.3, 5.29, 53.02], [-8.33, 8.31, 50.6], [-7.31, 5.29, 50.05], [-9.37, 6.3, 47.48], [-6.26, 7.3, 46.91], [-9.36, 6.3, 44.51], [-6.26, 7.31, 43.94], [-0.05, 4.29, 41.41], [-7.29, 5.29, 40.84], [-8.33, 8.31, 38.43], [-7.3, 5.3, 37.87], [-9.33, 6.42, 35.37], [-6.46, 7.36, 34.77], [-9.38, 5.95, 31.52], [-6.26, 8.07, 31.2], [-4.2, 6.28, 53.58], [-1.09, 7.3, 53.02], [-2.12, 0.27, 50.6], [-1.09, 7.3, 50.05], [-3.16, 8.31, 47.48], [-0.05, 9.31, 46.91], [-3.15, 8.31, 44.51], [-0.05, 9.32, 43.94], [-4.19, 6.3, 41.41], [-1.08, 7.3, 40.84], [-2.12, 0.27, 38.43], [-1.09, 7.31, 37.87], [-3.15, 8.4, 35.3], [-0.12, 9.34, 35.02], [-3.31, 8.17, 32.37], [-10.11, 9.4, 31.58], [-8.34, 8.29, 53.58], [-5.23, 9.31, 53.02], [-6.26, 2.28, 50.6], [-5.23, 9.31, 50.05], [-7.3, 0.27, 47.48], [-4.19, 1.27, 46.91], [-7.29, 0.27, 44.51], [-4.19, 1.27, 43.94], [-8.33, 8.31, 41.41], [-5.22, 9.31, 40.84], [-6.26, 2.28, 38.43], [-5.23, 9.32, 37.87], [-7.29, 0.22, 35.47], [-4.01, 1.22, 34.88], [-7.32, 0.37, 32.65], [-3.75, 0.77, 31.4]], "relaxed_positions_A": [[-6.04, 5.3, 6.9], [-4.31, 2.18, 7.52], [-6.04, 7.5, 7.66], [-4.31, 4.38, 7.82], [-6.04, 0.98, 8.02], [-4.31, 9.36, 8.12], [-4.31, 6.48, 9.14], [-6.04, 3.81, 9.51], [-6.04, 0.71, 10.16], [-4.31, 9.22, 10.54], [-6.04, 5.78, 10.59], [-4.31, 2.59, 10.92], [-6.04, 7.95, 11.35], [-4.31, 5.13, 11.79], [-4.31, 0.11, 12.58], [-6.04, 2.87, 13.03], [-4.31, 7.54, 13.39], [-6.04, 0.75, 13.83], [-4.31, 4.19, 13.85], [-6.04, 5.76, 14.23], [-6.04, 8.74, 14.96], [-4.31, 1.31, 15.4], [-4.31, 4.3, 16.13], [-6.04, 5.86, 16.51], [-4.31, 9.31, 16.53], [-6.04, 2.51, 16.97], [-4.31, 7.18, 17.33], [-6.04, 9.95, 17.78], [-6.04, 4.92, 18.57], [-4.31, 2.15, 19.02], [-6.04, 7.54, 19.38], [-4.31, 4.28, 19.82], [-6.04, 0.83, 19.85], [-4.31, 9.33, 20.22], [-4.31, 6.34, 20.96], [-6.04, 3.72, 21.39], [-6.04, 0.73, 22.12], [-4.31, 9.22, 22.5], [-6.04, 5.77, 22.52], [-4.31, 2.51, 22.96], [-6.04, 7.9, 23.32], [-4.31, 5.13, 23.77], [-4.31, 0.17, 24.5], [-6.05, 2.93, 24.97], [-4.33, 7.52, 25.36], [-6.04, 0.78, 25.73], [-4.32, 4.16, 25.85], [-6.03, 5.71, 26.29], [-6.04, 8.84, 26.8], [-4.33, 1.38, 27.28], [-4.26, 4.22, 28.17], [-6.02, 5.78, 28.53], [-4.32, 9.28, 28.37], [-6.02, 2.35, 28.94], [-4.34, 7.14, 28.88], [-6.0, 10.01, 29.64], [-2.59, 5.3, 6.9], [-0.86, 2.18, 7.52], [-2.59, 7.5, 7.66], [-0.86, 4.38, 7.82], [-2.59, 0.98, 8.02], [-0.86, 9.36, 8.12], [-0.86, 6.48, 9.14], [-2.59, 3.81, 9.51], [-2.59, 0.71, 10.16], [-0.86, 9.22, 10.54], [-2.59, 5.78, 10.59], [-0.86, 2.59, 10.92], [-2.59, 7.95, 11.35], [-0.86, 5.13, 11.79], [-0.86, 0.11, 12.58], [-2.59, 2.87, 13.03], [-0.86, 7.54, 13.39], [-2.59, 0.75, 13.83], [-0.86, 4.19, 13.85], [-2.59, 5.76, 14.23], [-2.59, 8.74, 14.96], [-0.86, 1.31, 15.4], [-0.86, 4.3, 16.13], [-2.59, 5.86, 16.51], [-0.86, 9.31, 16.53], [-2.59, 2.51, 16.97], [-0.86, 7.18, 17.33], [-2.59, 9.95, 17.78], [-2.59, 4.92, 18.57], [-0.86, 2.15, 19.02], [-2.59, 7.54, 19.38], [-0.86, 4.28, 19.82], [-2.59, 0.83, 19.85], [-0.86, 9.33, 20.22], [-0.86, 6.34, 20.96], [-2.59, 3.72, 21.39], [-2.59, 0.73, 22.12], [-0.86, 9.22, 22.5], [-2.59, 5.77, 22.52], [-0.86, 2.51, 22.96], [-2.59, 7.9, 23.32], [-0.86, 5.13, 23.77], [-0.86, 0.16, 24.51], [-2.58, 2.91, 24.99], [-0.85, 7.55, 25.39], [-2.59, 0.76, 25.74], [-0.85, 4.19, 25.84], [-2.59, 5.75, 26.2], [-2.58, 8.79, 26.83], [-0.87, 1.38, 27.29], [-0.86, 4.26, 28.21], [-2.59, 5.93, 28.39], [-0.9, 9.33, 28.44], [-2.56, 2.48, 28.8], [-0.86, 7.18, 28.85], [-2.65, 0.15, 29.57], [-9.49, 5.3, 6.9], [-7.76, 2.18, 7.52], [-9.49, 7.5, 7.66], [-7.76, 4.38, 7.82], [-9.49, 0.98, 8.02], [-7.76, 9.36, 8.12], [-7.76, 6.48, 9.14], [-9.49, 3.81, 9.51], [-9.49, 0.71, 10.16], [-7.76, 9.22, 10.54], [-9.49, 5.78, 10.59], [-7.76, 2.59, 10.92], [-9.49, 7.95, 11.35], [-7.76, 5.13, 11.79], [-7.76, 0.11, 12.58], [-9.49, 2.87, 13.03], [-7.76, 7.54, 13.39], [-9.49, 0.75, 13.83], [-7.76, 4.19, 13.85], [-9.49, 5.76, 14.23], [-9.49, 8.74, 14.96], [-7.76, 1.31, 15.4], [-7.76, 4.3, 16.13], [-9.49, 5.86, 16.51], [-7.76, 9.31, 16.53], [-9.49, 2.51, 16.97], [-7.76, 7.18, 17.33], [-9.49, 9.95, 17.78], [-9.49, 4.92, 18.57], [-7.76, 2.15, 19.02], [-9.49, 7.54, 19.38], [-7.76, 4.28, 19.82], [-9.49, 0.83, 19.85], [-7.76, 9.33, 20.22], [-7.76, 6.34, 20.96], [-9.49, 3.72, 21.39], [-9.49, 0.73, 22.12], [-7.76, 9.22, 22.5], [-9.49, 5.77, 22.52], [-7.76, 2.51, 22.96], [-9.49, 7.9, 23.32], [-7.76, 5.13, 23.77], [-7.77, 0.17, 24.5], [-9.48, 2.92, 25.0], [-7.76, 7.53, 25.42], [-9.49, 0.76, 25.74], [-7.76, 4.18, 25.87], [-9.48, 5.74, 26.28], [-9.5, 8.83, 26.85], [-7.75, 1.37, 27.32], [-7.78, 4.2, 28.25], [-9.48, 5.9, 28.5], [-7.77, 9.32, 28.42], [-9.52, 2.41, 28.84], [-7.72, 7.15, 28.79], [-9.49, 0.09, 29.6], [-2.1, 0.3, 53.54], [-9.34, 1.32, 52.98], [-0.02, 4.34, 50.55], [-9.35, 1.32, 50.0], [-1.06, 2.33, 47.44], [-8.3, 3.33, 46.87], [-1.06, 2.33, 44.46], [-8.31, 3.34, 43.89], [-2.09, 0.32, 41.37], [-9.34, 1.32, 40.79], [-0.02, 4.34, 38.39], [-9.34, 1.32, 37.82], [-1.16, 2.24, 35.28], [-8.22, 3.47, 34.6], [-0.95, 2.44, 31.71], [-8.12, 3.29, 31.82], [-6.24, 2.31, 53.54], [-3.13, 3.33, 52.98], [-4.16, 6.35, 50.55], [-3.14, 3.33, 50.0], [-5.2, 4.34, 47.44], [-2.09, 5.34, 46.87], [-5.2, 4.34, 44.46], [-2.1, 5.35, 43.89], [-6.23, 2.33, 41.37], [-3.12, 3.33, 40.79], [-4.16, 6.35, 38.39], [-3.13, 3.34, 37.82], [-5.2, 4.45, 35.03], [-2.08, 5.29, 34.45], [-5.42, 4.51, 31.43], [-2.01, 5.44, 31.66], [-0.03, 4.32, 53.54], [-7.27, 5.34, 52.98], [-8.3, 8.36, 50.55], [-7.28, 5.34, 50.0], [-9.34, 6.35, 47.44], [-6.23, 7.35, 46.87], [-9.34, 6.35, 44.46], [-6.24, 7.36, 43.89], [-0.02, 4.34, 41.37], [-7.26, 5.34, 40.79], [-8.3, 8.36, 38.39], [-7.27, 5.35, 37.82], [-9.29, 6.45, 35.18], [-6.36, 7.35, 34.76], [-9.41, 6.01, 31.78], [-6.23, 8.06, 31.28], [-4.17, 6.33, 53.54], [-1.06, 7.35, 52.98], [-2.09, 0.32, 50.55], [-1.07, 7.35, 50.0], [-3.13, 8.36, 47.44], [-0.02, 9.37, 46.87], [-3.13, 8.36, 44.46], [-0.02, 9.37, 43.89], [-4.16, 6.35, 41.37], [-1.05, 7.35, 40.79], [-2.09, 0.32, 38.39], [-1.06, 7.36, 37.82], [-3.16, 8.42, 35.34], [-0.08, 9.41, 35.06], [-3.23, 8.27, 32.41], [-10.09, 9.45, 31.66], [-8.31, 8.35, 53.54], [-5.2, 9.36, 52.98], [-6.23, 2.33, 50.55], [-5.21, 9.37, 50.0], [-7.27, 0.32, 47.44], [-4.16, 1.32, 46.87], [-7.27, 0.32, 44.46], [-4.17, 1.32, 43.89], [-8.3, 8.36, 41.37], [-5.19, 9.37, 40.79], [-6.23, 2.33, 38.39], [-5.2, 9.37, 37.82], [-7.28, 0.22, 35.49], [-4.03, 1.29, 34.86], [-7.31, 0.43, 32.69], [-3.81, 0.84, 31.44]], "largest_force_eV_per_A": 0.026}, "run_times": ["structure search with the learned potential PET-MAD and D3 (248 atoms): 349 s on 16 vCPUs (AMD EPYC).", "r²SCAN+rVV10 potentials and edges of a bulk crystal in our DFT code (28 atoms): 7 s on 16 vCPUs (AMD EPYC).", "HSE06 band edges of a bulk crystal in our DFT code (28 atoms): 85 s on 60 vCPUs (AMD EPYC).", "r²SCAN+rVV10 potentials and edges of a bulk crystal in our DFT code (4 atoms): 7 s on 16 vCPUs (AMD EPYC).", "HSE06 band edges of a bulk crystal in our DFT code (4 atoms): 8 s on 16 vCPUs (AMD EPYC).", "r²SCAN+rVV10 relaxation of a slab in our DFT code, 3 runs (168 to 248 atoms): 1,607 to 16,102 s each on 16 vCPUs (Intel Xeon).", "r²SCAN+rVV10 single point of a slab in our DFT code, 2 runs (168 to 248 atoms): 485 to 6,037 s each on 16 vCPUs (Intel Xeon).", "r²SCAN+rVV10 relaxation of a slab in our DFT code (80 atoms): 103 s on 16 vCPUs (Intel Xeon).", "r²SCAN+rVV10 single point of a slab in our DFT code (80 atoms): 50 s on 16 vCPUs (Intel Xeon)."]}